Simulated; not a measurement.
{"formula": "Ra2Sr2Sb2O", "space_group": "I4/mmm", "property": "band gap", "method": {"name": "HSE06, without phonons or spin–orbit coupling, but for the values that name the coupling", "program": "dft", "known_error": "In our tests on 150 semiconductors to which it gave 1 to 4 eV, HSE06 missed the measured gap by 0.3 eV on average, and was up to about 1 eV too narrow in ionic ones."}, "notes": ["The change that spin–orbit coupling makes to the gap is from HSE06 made self-consistent with it.", "In our tests on 16 gaps under 4 eV, HSE06 with the coupling was 0.2 eV narrower than measured on average, and it can be 1 eV narrower in an ionic crystal.", "Coordinates of k are in the reciprocal axes of the conventional cell.", "The remaining notes are on the crystal's structure and ground state.", "Nearly all the compounds of Ra from which the hull is built are copies of like elements' compounds, so a missing competing phase is likelier than usual."], "values": {"band_gap_eV": 1.1, "gap_type": "direct", "valence_top_at": "zone-boundary point k = (0, 0, 1)", "conduction_bottom_at": "zone-boundary point k = (0, 0, 1)", "least_direct_gap_eV": 1.1, "band_gap_with_spin_orbit_eV": 0.81, "least_direct_gap_with_spin_orbit_eV": 0.81}, "structure": {"cell": {"a": 5.118, "c": 18.27}, "sites": [["Ra", "4e", 0, 0, 0.1677], ["Sr", "4c", 0, 0.5, 0], ["Sb", "4e", 0, 0, 0.3711], ["O", "2a", 0, 0, 0]], "relaxed_in": "r²SCAN+rVV10", "starting_structure": "a guess, made by putting other elements into another crystal's structure, with its cell estimated from like compounds, by learned potentials and a fit to DFT's volumes"}, "ground_state": {"method": "r²SCAN+rVV10", "program": "dft", "energy_above_hull_meV_per_atom": 0, "band_gap_eV": 0.85, "band_gap_with_spin_orbit_eV": 0.6, "magnetic_order": "none"}, "run_times": {"this_property": ["HSE06 single point (7 atoms, 64 k-points): 18 s on 16 vCPUs (Intel Xeon).", "HSE06 single point with band energies (7 atoms, 25 k-points, bands at 1 k-point): 13 s on 16 vCPUs (Intel Xeon).", "HSE06+SOC single point with band energies (7 atoms, 25 k-points, bands at 1 k-point): 3.9 min on 32 vCPUs (Intel Xeon).", "Together these used 2.2 vCPU-hours."]}}